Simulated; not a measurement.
{"formula": "SrSc2Si3O10", "space_group": "P2_1/m", "property": "Raman spectrum", "method": {"name": "harmonic modes at Γ, from force constants, Born charges and Raman tensors by perturbation theory in r²SCAN, with Placzek's formula for a powder's areas at 532 nm and 300 K, off resonance", "program": "The DFT code, with our own scripts for the modes, their symmetries and their areas", "known_error": "In our tests on 40 insulators, half of 110 measured Raman lines were met within 1.4%, and nine in ten within 7%; the line of largest area was the one that is measured strongest in 8 of 10 crystals (whose spectra we took from memory), and no efficiency was set against a measured one."}, "notes": ["Strongest means of largest area. Widths aren't calculated, and a narrow line may stand taller.", "Only a few kinds of bond are examined in naming a mode's motion, so it may also stretch others.", "The remaining notes are on the crystal's structure and ground state.", "The gap in r²SCAN is typically 20 to 30% too narrow, by our tests."], "caution": "Some of these results are doubtful; see the notes after them.", "structure": {"cell": {"a": 5.24, "b": 11.729, "c": 6.527, "beta": 106.1}, "sites": [["Sr", "2e", 0.2415, 0.25, 0.0029], ["Sc", "4f", 0.1545, 0.6018, 0.6758], ["Si", "2e", 0.4213, 0.25, 0.5288], ["Si", "4f", 0.3034, 0.5524, 0.2006], ["O", "2e", 0.1241, 0.25, 0.3687], ["O", "2e", 0.6509, 0.25, 0.407], ["O", "4f", 0.1167, 0.5389, 0.3632], ["O", "4f", 0.1322, 0.614, 0.9846], ["O", "4f", 0.4481, 0.141, 0.6884], ["O", "4f", 0.4517, 0.0655, 0.1818]], "relaxed_in": "r²SCAN", "starting_structure": "a guess, made by putting other elements into another crystal's structure, and relaxing or resizing it with learned potentials"}, "values": {"lines_allowed_by_symmetry": 48, "strongest_line_cm-1": 362, "strongest_line_percent_of_area": 8, "strongest_line_efficiency_1e-9_per_cm_per_sr": 15, "total_efficiency_1e-9_per_cm_per_sr": 180, "lines": [{"frequency_cm-1": 96, "symmetry": "Ag", "area_percent_of_strongest": 27, "kinetic_energy_and_motion": "Sr 78%"}, {"frequency_cm-1": 108, "symmetry": "Ag", "area_percent_of_strongest": 9, "kinetic_energy_and_motion": "Sr 80%"}, {"frequency_cm-1": 116, "symmetry": "Bg", "area_percent_of_strongest": 31, "kinetic_energy_and_motion": "Sr 56%, O 25%"}, {"frequency_cm-1": 124, "symmetry": "Ag", "area_percent_of_strongest": 35, "kinetic_energy_and_motion": "O 65%, Si 19%, Sc 15%; bends Si₃O₁₀ groups"}, {"frequency_cm-1": 137, "symmetry": "Bg", "area_percent_of_strongest": 12, "kinetic_energy_and_motion": "O 82%; bends Si₃O₁₀ groups"}, {"frequency_cm-1": 159, "symmetry": "Bg", "area_percent_of_strongest": 7, "kinetic_energy_and_motion": "O 54%, Sr 27%"}, {"frequency_cm-1": 160, "symmetry": "Ag", "area_percent_of_strongest": 26, "kinetic_energy_and_motion": "O 36%, Sr 32%, Si 17%"}, {"frequency_cm-1": 173, "symmetry": "Bg", "area_percent_of_strongest": 4, "kinetic_energy_and_motion": "O 53%, Si 26%, Sc 17%"}, {"frequency_cm-1": 174, "symmetry": "Ag", "area_percent_of_strongest": 20, "kinetic_energy_and_motion": "O 76%, Si 17%"}, {"frequency_cm-1": 188, "symmetry": "Bg", "area_percent_of_strongest": 5, "kinetic_energy_and_motion": "O 44%, Sc 37%, Si 16%"}, {"frequency_cm-1": 202, "symmetry": "Ag", "area_percent_of_strongest": 63, "kinetic_energy_and_motion": "O 72%; bends Si₃O₁₀ groups"}, {"frequency_cm-1": 227, "symmetry": "Bg", "area_percent_of_strongest": "<1", "kinetic_energy_and_motion": "Sc 54%, O 25%, Si 20%"}, {"frequency_cm-1": 244, "symmetry": "Bg", "area_percent_of_strongest": 6, "kinetic_energy_and_motion": "Sc 50%, O 41%"}, {"frequency_cm-1": 252, "symmetry": "Ag", "area_percent_of_strongest": 6, "kinetic_energy_and_motion": "O 49%, Sc 26%, Si 23%"}, {"frequency_cm-1": 262, "symmetry": "Ag", "area_percent_of_strongest": 2, "kinetic_energy_and_motion": "O 65%, Sc 28%"}, {"frequency_cm-1": 272, "symmetry": "Bg", "area_percent_of_strongest": 6, "kinetic_energy_and_motion": "O 61%, Sc 29%"}, {"frequency_cm-1": 280, "symmetry": "Ag", "area_percent_of_strongest": 33, "kinetic_energy_and_motion": "O 59%, Sc 28%; bends Si₃O₁₀ groups"}, {"frequency_cm-1": 293, "symmetry": "Ag", "area_percent_of_strongest": 33, "kinetic_energy_and_motion": "Sc 48%, O 41%"}, {"frequency_cm-1": 299, "symmetry": "Bg", "area_percent_of_strongest": 15, "kinetic_energy_and_motion": "O 59%, Sc 31%; bends Si₃O₁₀ groups"}, {"frequency_cm-1": 333, "symmetry": "Ag", "area_percent_of_strongest": 8, "kinetic_energy_and_motion": "Sc 48%, O 43%"}, {"frequency_cm-1": 352, "symmetry": "Bg", "area_percent_of_strongest": 2, "kinetic_energy_and_motion": "O 96%; bends Si₃O₁₀ groups"}, {"frequency_cm-1": 362, "symmetry": "Ag", "area_percent_of_strongest": 100, "kinetic_energy_and_motion": "O 79%; bends Si₃O₁₀ groups"}, {"frequency_cm-1": 374, "symmetry": "Bg", "area_percent_of_strongest": 44, "kinetic_energy_and_motion": "O 69%, Sc 16%, Si 16%; bends Si₃O₁₀ groups"}, {"frequency_cm-1": 376, "symmetry": "Ag", "area_percent_of_strongest": 45, "kinetic_energy_and_motion": "O 84%; bends Si₃O₁₀ groups"}, {"frequency_cm-1": 400, "symmetry": "Bg", "area_percent_of_strongest": 88, "kinetic_energy_and_motion": "O 94%; bends Si₃O₁₀ groups"}, {"frequency_cm-1": 409, "symmetry": "Ag", "area_percent_of_strongest": 97, "kinetic_energy_and_motion": "O 87%; bends Si₃O₁₀ groups"}, {"frequency_cm-1": 427, "symmetry": "Bg", "area_percent_of_strongest": 29, "kinetic_energy_and_motion": "O 79%; bends Si₃O₁₀ groups"}, {"frequency_cm-1": 447, "symmetry": "Ag", "area_percent_of_strongest": 88, "kinetic_energy_and_motion": "O 72%, Si 18%; bends Si₃O₁₀ groups"}, {"frequency_cm-1": 475, "symmetry": "Ag", "area_percent_of_strongest": 16, "kinetic_energy_and_motion": "O 69%, Si 24%; bends Si₃O₁₀ groups"}, {"frequency_cm-1": 480, "symmetry": "Bg", "area_percent_of_strongest": "<1", "kinetic_energy_and_motion": "O 76%, Si 19%; bends Si₃O₁₀ groups"}, {"frequency_cm-1": 507, "symmetry": "Ag", "area_percent_of_strongest": 18, "kinetic_energy_and_motion": "O 61%, Si 25%; bends Si₃O₁₀ groups"}, {"frequency_cm-1": 513, "symmetry": "Bg", "area_percent_of_strongest": 5, "kinetic_energy_and_motion": "O 68%, Si 25%; bends Si₃O₁₀ groups"}, {"frequency_cm-1": 547, "symmetry": "Bg", "area_percent_of_strongest": 8, "kinetic_energy_and_motion": "O 76%, Si 18%; bends Si₃O₁₀ groups"}, {"frequency_cm-1": 553, "symmetry": "Ag", "area_percent_of_strongest": 10, "kinetic_energy_and_motion": "O 74%, Si 22%; bends Si₃O₁₀ groups"}, {"frequency_cm-1": 566, "symmetry": "Ag", "area_percent_of_strongest": 23, "kinetic_energy_and_motion": "O 73%, Si 20%; bends Si₃O₁₀ groups"}, {"frequency_cm-1": 586, "symmetry": "Bg", "area_percent_of_strongest": 8, "kinetic_energy_and_motion": "O 80%; bends Si₃O₁₀ groups"}, {"frequency_cm-1": 679, "symmetry": "Ag", "area_percent_of_strongest": 41, "kinetic_energy_and_motion": "O 55%, Si 45%; stretches Si–O symmetrically"}, {"frequency_cm-1": 718, "symmetry": "Bg", "area_percent_of_strongest": "<1", "kinetic_energy_and_motion": "Si 60%, O 40%; stretches Si–O"}, {"frequency_cm-1": 879, "symmetry": "Ag", "area_percent_of_strongest": 25, "kinetic_energy_and_motion": "O 88%; stretches Si–O symmetrically"}, {"frequency_cm-1": 897, "symmetry": "Bg", "area_percent_of_strongest": 2, "kinetic_energy_and_motion": "O 85%, Si 15%; stretches Si–O"}, {"frequency_cm-1": 917, "symmetry": "Bg", "area_percent_of_strongest": 52, "kinetic_energy_and_motion": "O 61%, Si 38%; stretches Si–O antisymmetrically"}, {"frequency_cm-1": 919, "symmetry": "Ag", "area_percent_of_strongest": 2, "kinetic_energy_and_motion": "O 60%, Si 39%; stretches Si–O antisymmetrically"}, {"frequency_cm-1": 936, "symmetry": "Ag", "area_percent_of_strongest": 13, "kinetic_energy_and_motion": "O 56%, Si 44%; stretches Si–O antisymmetrically"}, {"frequency_cm-1": 971, "symmetry": "Ag", "area_percent_of_strongest": 59, "kinetic_energy_and_motion": "O 69%, Si 31%; stretches Si–O"}, {"frequency_cm-1": 973, "symmetry": "Bg", "area_percent_of_strongest": 8, "kinetic_energy_and_motion": "O 57%, Si 43%; stretches Si–O antisymmetrically"}, {"frequency_cm-1": 977, "symmetry": "Ag", "area_percent_of_strongest": 45, "kinetic_energy_and_motion": "O 61%, Si 38%; stretches Si–O"}, {"frequency_cm-1": 1033, "symmetry": "Ag", "area_percent_of_strongest": 12, "kinetic_energy_and_motion": "O 83%, Si 17%; stretches Si–O"}, {"frequency_cm-1": 1034, "symmetry": "Bg", "area_percent_of_strongest": 12, "kinetic_energy_and_motion": "O 75%, Si 24%; stretches Si–O antisymmetrically"}], "optical_modes_by_where_symmetry_allows_them": {"Raman": "26Ag + 22Bg", "infrared": "21Au + 24Bu"}, "mean_electronic_permittivity": 3.18}, "ground_state": {"method": "r²SCAN", "program": "dft", "energy_above_hull_meV_per_atom": 0, "magnetic_order": "none"}, "notes_on_the_results": {"notes": ["The line at 409 cm⁻¹ is 97% as strong as the strongest, so a small error could make them change places.", "In the vibration at 362 cm⁻¹, with the largest move of an atom taken as 0.1 Å, the first-order changes of length include 0.00 to +0.02 Å for Si–O (1.61 to 1.67 Å long, and changing most at 1.67), −0.07 to +0.09 Å for Sc–O (2.06 to 2.24 Å long, and changing most at 2.15) and −0.10 to +0.06 Å for Sr–O (2.54 to 2.90 Å long, and changing most at 2.63).", "For the three strongest lines, the sites with at least 15% of the kinetic energy are: O3 (19%), O4 (18%), O6 (18%) and O1 (17%) in the Ag line at 362 cm⁻¹; O3 (49%) and O6 (17%) in the Ag line at 409 cm⁻¹; O6 (32%) and O1 (17%) in the Ag line at 447 cm⁻¹. An element's sites are numbered in the structure's order.", "A separate calculation of its harmonic spectrum, by frozen waves, found no imaginary mode at its own wavevectors."]}, "run_times": {"this_property": ["r²SCAN DFPT Γ-point phonons, permittivity and Born charges with their ground state (32 atoms, 24 k-points, further k-points of its own for the field's response): 4.0 min on 16 vCPUs (Intel Xeon).", "r²SCAN DFPT Raman tensors and χ⁽²⁾ with their ground state (32 atoms, 18 k-points, 24-point k-mesh for the density and further k-points of its own for the field's response): 2.1 min on 16 vCPUs (Intel Xeon).", "Together these used 97 vCPU-minutes."]}}